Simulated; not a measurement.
{"series": "Local modes of Ti_Hf–H_i in polar orthorhombic HfO₂, by charge", "what_changes": "the charge", "about": "These values are gathered from the members' own records, and the series may have further members that aren't given here. A pair of members is compared in the methods that have both. The methods disagree on it if two put it in opposite orders, each by more than any stated margin, and it's otherwise too close to tell if one is within that margin. Signs are counted likewise. A percentage is null where the mean size is within the margin. Agreement between methods doesn't show that they're right.", "quantities": [{"quantity": "the harmonic wavenumber of the highest local vibrational mode of the defect's light atoms and their neighbours, in cm⁻¹", "methods_and_checks": ["Plane-wave PAW DFT in VASP, by finite displacements, in cells of 64 to 224 sites. Each method relaxes the defect itself, on one fixed lattice. A mode counts as local only outside the host's phonon bands, so a defect with none may still vibrate faster than one whose mode lies in a gap between them. Another method's value is for the mode that is highest in r²SCAN, though it may not be that method's own highest. It's r²SCAN's value times their ratio, which may be from a smaller cell or fewer k-points. A small v is a vacancy. For modes of H, r²SCAN passed a check against 43 measured lines, mostly stretches, in Si, Ge, III–V and II–VI compounds and oxides. Taking the anharmonic fundamental where one is given, it was 3.3% off on average and 12% at worst, and its changes between defects in one host were 15% off, with the right sign in all 61 that were over 3%. Ten of those stretches have only a harmonic value, which was 5% too high on average. With the same anharmonic shifts, HSE06 was about 4% off (mostly too high), PBEsol 6% (mostly too low) and RPBE 3%."], "members": [{"member": "-3", "note": "In r²SCAN it lies 98% above the host's phonon bands. The light atom with the largest share is H (98%), which is nearest to Hf at 1.95 Å and Hf at 1.96 Å.", "r²SCAN": 1561.0, "HSE06": 1552.0, "PBEsol": 1511.0, "RPBE": 1554.0}, {"member": "-2", "note": "In r²SCAN it lies 101% above the host's phonon bands. The light atom with the largest share is H (98%), which is nearest to Hf at 1.94 Å and Hf at 1.96 Å.", "r²SCAN": 1580.0, "HSE06": 1576.0, "PBEsol": 1524.0, "RPBE": 1573.0}, {"member": "0", "note": "In r²SCAN it lies 360% above the host's phonon bands. The light atom with the largest share is H (94%), which is nearest to O at 0.97 Å and Ti at 2.31 Å.", "r²SCAN": 3622.0, "HSE06": 3694.0, "PBEsol": 3431.0, "RPBE": 3533.0}, {"member": "+1", "note": "In r²SCAN it lies 342% above the host's phonon bands. The light atom with the largest share is H (94%), which is nearest to O at 0.98 Å and Ti at 2.29 Å.", "r²SCAN": 3475.0, "HSE06": 3558.0, "PBEsol": 3223.0, "RPBE": 3378.0}, {"member": "+2", "note": "In r²SCAN it lies 351% above the host's phonon bands. The light atom with the largest share is H (94%), which is nearest to O at 0.97 Å and Ti at 2.33 Å.", "r²SCAN": 3546.0, "HSE06": 3626.0}], "agreement": {"margin": 10.0, "all methods": {"on_each_member's_sign": {"agree": 5, "disagree": 0}, "on_each_pair's_order": {"agree": 10, "disagree": 0}}, "HSE06 against r²SCAN": {"on_each_member's_sign": {"agree": 5, "disagree": 0}, "on_each_pair's_order": {"agree": 10, "disagree": 0}, "mean_difference": 44.4, "mean_absolute_difference_as_percent_of_the_mean_size": 1.8, "mean_absolute_difference_in_changes_between_members_as_percent_of_their_mean_size": 4.4}, "PBEsol against r²SCAN": {"on_each_member's_sign": {"agree": 4, "disagree": 0}, "on_each_pair's_order": {"agree": 6, "disagree": 0}, "mean_difference": -137.0, "mean_absolute_difference_as_percent_of_the_mean_size": 5.4, "mean_absolute_difference_in_changes_between_members_as_percent_of_their_mean_size": 9.2}, "RPBE against r²SCAN": {"on_each_member's_sign": {"agree": 4, "disagree": 0}, "on_each_pair's_order": {"agree": 6, "disagree": 0}, "mean_difference": -50.0, "mean_absolute_difference_as_percent_of_the_mean_size": 2.0, "mean_absolute_difference_in_changes_between_members_as_percent_of_their_mean_size": 4.4}}}]}